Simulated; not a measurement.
{"film": "amorphous In–Ga oxide (In:Ga = 1:5)", "defect": "one Cl in place of an O", "series": "Cl atoms in place of O in amorphous In–Ga oxide (In:Ga = 1:5), from site to site", "method": "Plane-wave PAW DFT in our DFT code, at the one k-point (¼, ¼, ¼) and at the film's own fixed lattice. r²SCAN found the structures, with the middle of a smooth cutoff at 330 eV in the searches and then at 540 eV. HSE06, DD-PBE0 and HISS are single points at those structures, at 510 eV. DD-PBE0 has 1/ε∞ = 0.298 of exact exchange, by the film's calculated ε∞, and HISS is a double range-separated hybrid. An even number of electrons was relaxed without spin, and then tested for a lower magnetic state in r²SCAN, but not in the hybrids. \"HSE06, relaxed\" is no single point, but has each structure converged again in HSE06. At each charge DFT relaxed starting structures about the site. Where a first round of those gave a form of the wanted sort, with an even number of electrons, a learned potential proposed more. The lowest form of that sort was taken, which needn't be the lowest in the cell. Where hops were searched, it then settled, step by step, into any lower minimum that it reaches with its charge kept, either over less than 0.2 eV or, if that minimum is no hop away, by a way no higher than its lowest hop. The film wasn't annealed about it. At +1 it's the ion Cl⁻ at the chosen O's site, or within 2.5 Å of it. At −1, r²SCAN searched for a form that traps two further electrons on metals, of which one lies within 4.2 Å of that site or of the ion. Where there is none, or the level (+1/−1) lies over the conduction edge, it's a shallow donor as far as this search shows, and any such trap is at most metastable. Its starts had the ion at or beside its site, so that form and level are for an ion that has had no time to diffuse away. Parting into a neutral vacancy and a distant ion is often lower, and is estimated apart, where both were calculated. That adds the vacancy's formation energy to that of the added ion that is its cell's lowest in r²SCAN, with no interaction or barrier. Charge 0 wasn't searched, since all three traps of one electron that we tested gave it to the band in a larger cell. A hop moves the defect by over 1.5 Å, or changes which anions are bonded to each other. It keeps its charge all the way, and in r²SCAN has a barrier back of at least 0.15 eV. Ways on which the charge leaves for a band weren't aimed at, and don't count. A move of under 2.5 Å counts only if the ion both loses a metal and gains one. Changing places with an O was hardly searched. A hop may only cross the void that it's in, and leaving that can take several times as much, so the lowest doesn't show how mobile it is. Its hops were aimed at places between the film's atoms. Most leave its own site vacant, though an O may move in. Those by way of a second vacancy, which may be far lower, weren't searched. A hop's barrier is r²SCAN's highest saddle over the start, with no zero-point energy or correction for images. Where it has several, those within 0.1 eV of that one were tested too, and some lower ones, as where its prefactor is large. Its rate adds the waiting time over any of them that lengthens the wait by a quarter or more in some method. An untested one may still be the slowest. A rate is along that one way, and counts no time in any minimum but the start. A hop's end may fall further. A single hop may be undone, so these aren't the activation energies of diffusion. Climbing-image nudged elastic bands (NEBs) ran towards the likeliest neighbouring minima. A saddle was sought at each hump, and any that converged was relaxed down both sides, until saddles, or NEBs with no hump, joined the two ends, or a few rounds had run. The lowest hops found are given, with each sort of end in turn. Rates are from harmonic transition-state theory with quantum modes and no thermal expansion, times Skodje and Truhlar's tunnelling factor for a parabolic barrier. A prefactor is one saddle's rate divided by exp(−barrier/kT), so it includes the zero-point energy, which the barrier leaves out. Every method's rate has r²SCAN's prefactor, in which any other mode within 15 cm⁻¹ of zero counts as 15. The modes are the whole cell's, at the lower cutoff. Structures and charges are r²SCAN's. A way that was still unjoined after a few rounds of NEBs was dropped, unless those put it under every joined hop, in which case more were run. In, Ga and Zn count as bonded to O, F or N within 2.65, 2.35 and 2.5 Å, and to Cl within 0.35 more. Two anions are bonded within 2.1 Å, or 2.3 with Cl. A metal's count of O leaves out an added O₂. Its bond to O is broken or made if it passes that length by 0.15 Å on both sides.", "film's_making": "The film is modelled by 8 cubic, periodic and stoichiometric cells of 180 atoms, with no surface and no hydrogen of their own. A learned potential cooled each from a melt, at 10 K/ps from 1,900 to 700 K, at no pressure. r²SCAN relaxed the cells to zero pressure, though a cube keeps a shear stress of about 1 GPa, and aged them: it put a vacancy (neutral, and +2) or a proton at each O, or a hydride beside each metal atom, relaxed, undid that and relaxed again, and kept any form that was over 0.04 eV lower with no O–O or metal–metal bond. A wider search can still find lower ones. A sputtered or ALD film isn't made so, and its structure may differ.", "known_errors": "At 14 sites of seven such defects in two compositions, r²SCAN's search was repeated with about twice the starts and paths. Two, of F and Cl in an O's place, found lower starts and hadn't ended. Of the others' 14 lowest barriers, eight stayed within 0.05 eV, and six fell, by 3 to 23%, so a lower hop is often missed. Converged again in cells four times as large, in r²SCAN at the lower cutoff, 13 barriers moved by 0.06 eV (root mean square; 4% of their mean), and one of them by about 20%. Another, which moves 26 atoms, didn't converge there. At the same structures, 94 r²SCAN barriers, none of them O₂'s, differed in VASP by 0.05 eV (root mean square; 4% of their mean), and the oxide ion's by 9%. Against the RPA at the same structures, 131 barriers of F, Cl, N₂ and the oxide ion differed by 8% in r²SCAN, 4% in HSE06, 5% in DD-PBE0 and 14% in HISS (root mean squares, over their mean of 1.3 eV). These defects' prefactors weren't tested, and nor was the harmonic approximation.", "lab_check": "We know of no measured barrier or rate that is surely this defect's, so these values are unchecked.", "cell": {"atoms": "In12 Ga60 O108", "side_Å": 12.97, "film's_density_g/cm³": 5.5}, "site": "cell 1, site 81 (InGa3), an O that was chosen at random, apart from its cell's others", "charges": [{"charge": "+1", "start": {"it_is": "a chloride ion", "its_anions": [{"atom": "Cl", "its_metals_(and_how_many_O_each_has)": "In at 2.51 Å (4 O), Ga at 2.51 Å (4 O)", "Bader_charge_e": -0.63}]}, "search": "18 relaxations at neighbouring places, 12 NEBs and 4 saddles, some of which may be the same", "hops": [{"hop": "Cl changes places with an O", "its_move_Å": 3.3, "its_metals": {"kept": "Ga", "lost": "In", "gained": "In2Ga"}, "from_its_site_at_the_start_and_the_end_Å": [0.5, 2.9], "an_O_ends_within_1_Å_of_where_it_was": true, "saddles_on_the_way": 2, "film's_change": {"furthest_move": "Cl by 3.30 Å", "move_over_0.5_Å": "1 Cl, 4 O and 1 Ga", "bonds_broken": "4 In–O and 3 Ga–O", "bonds_made": "3 In–O and 3 Ga–O"}, "saddle": {"its_unstable_mode_moves_most": "Cl", "its_anions": [{"atom": "Cl", "its_metals_(and_how_many_O_each_has)": "Ga at 2.34 Å (4 O), In at 2.47 Å (4 O), Ga at 2.54 Å (4 O)", "Bader_charge_e": -0.64}], "atoms_within_3.5_Å_of_the_moving_Cl_xyz": "Cl 0.00 0.00 0.00; Ga -1.57 -0.04 1.73; In 1.18 2.16 0.22; Ga -1.87 -0.23 -1.69; O 2.39 0.56 0.79; O -0.66 -1.61 -1.96; O -2.66 -0.25 -0.04; O -0.09 1.03 2.69; O 1.35 1.98 -1.88; In 2.75 -1.44 0.23; In -0.29 -3.07 -0.52; O -1.44 1.47 -2.40; O 1.71 -1.77 2.04; O -1.13 -1.61 2.53; Ga 1.32 -0.19 2.94; O 1.75 -2.88 -0.94", "imaginary_wavenumber_cm⁻¹": 44}, "end": {"it_is": "a chloride ion", "its_anions": [{"atom": "Cl", "its_metals_(and_how_many_O_each_has)": "Ga at 2.42 Å (4 O), Ga at 2.43 Å (4 O), In at 2.45 Å (4 O), In at 2.68 Å (4 O)", "Bader_charge_e": -0.63}]}, "end_over_the_start_eV": {"r²SCAN": 1.31, "HSE06": 1.34, "DD-PBE0": 1.35, "HISS": 1.35, "HSE06, relaxed": 1.33}, "barrier_eV": {"r²SCAN": 2.94, "HSE06": 2.99, "DD-PBE0": 3.04, "HISS": 3.15, "HSE06, relaxed": 2.98}, "barrier's_range_across_methods": {"eV": 0.21, "percent_of_their_mean": 7}, "zero-point_change_eV": -0.04, "rates": {"100 °C": {"prefactor_THz": 280.0, "log10_of_the_rate_per_second": {"r²SCAN": -25.3, "HSE06": -25.9, "DD-PBE0": -26.6, "HISS": -28.1, "HSE06, relaxed": -25.8}, "range_in_decades": 2.8}, "250 °C": {"prefactor_THz": 260.0, "log10_of_the_rate_per_second": {"r²SCAN": -13.9, "HSE06": -14.4, "DD-PBE0": -14.9, "HISS": -15.9, "HSE06, relaxed": -14.3}, "range_in_decades": 2.0}, "400 °C": {"prefactor_THz": 250.0, "log10_of_the_rate_per_second": {"r²SCAN": -7.6, "HSE06": -8.0, "DD-PBE0": -8.4, "HISS": -9.2, "HSE06, relaxed": -7.9}, "range_in_decades": 1.6}}}], "barriers_of_the_other_hops_that_were_found,_in_r²SCAN_at_the_lower_cutoff_eV": [3.4, 3.43]}], "note_on_the_runs": "A run of rough relaxations has up to four, with the time of all and the steps of the longest.", "run_times": ["rough r²SCAN relaxations of a search, in our DFT code, 5 runs (180 atoms): 318 to 1,278 s each on 4 vCPUs (AMD EPYC, AMD EPYC 9755, Intel Xeon).", "rough r²SCAN bands, with their saddles and descents, in our DFT code, 12 runs (180 atoms): 387 to 2,417 s each on 4 vCPUs (AMD EPYC, AMD EPYC 9755, Intel Xeon).", "r²SCAN saddle search and single point, in our DFT code (180 atoms): 339 s on 8 vCPUs (AMD EPYC 9755).", "single points in HSE06, DD-PBE0, HISS, with the search for lower states, in our DFT code, 2 runs (180 atoms): 43 to 45 s each on one H100.", "HSE06 saddle search and single point, in our DFT code (180 atoms): 36 s on one H100.", "r²SCAN relaxation and single point, in our DFT code (180 atoms): 337 s on 8 vCPUs (Intel Xeon).", "HSE06 relaxation and single point, in our DFT code (180 atoms): 23 s on one H100.", "the whole cell's rough r²SCAN force constants, by finite differences, in our DFT code, 2 runs (180 atoms): 204 to 247 s each on one H100."]}